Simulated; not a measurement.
{"series": "Adsorption of Cl on AlN(0001)", "what_changes": "how the surface is ended", "about": "These values are gathered from the members' own records, and the series may have further members that aren't given here. A pair of members is compared in the methods that have both. The methods disagree on it if two put it in opposite orders, each by more than any stated margin, and it's otherwise too close to tell if one is within that margin. Signs are counted likewise. A percentage is null where the mean size is within the margin. Agreement between methods doesn't show that they're right.", "quantities": [{"quantity": "adsorption energy, in eV", "methods_and_checks": ["Plane-wave PAW DFT, with one adsorbate in a periodic slab's cell. A learned potential proposed the poses, r²SCAN+rVV10 relaxed the best, and the other functionals took its lowest structure, which they relaxed again on metals and left as it was elsewhere, so another form may be lower in them. Each value is for the lowest structure found in which the adsorbate stays whole, counted from the clean slab and the free adsorbate, and is negative for binding. A member that reacted in every start, or in effect in its lowest structure, is missing. Reactions weren't searched for and no barrier was calculated, so a member with no remark on a lower product may be only metastable too. Members can also differ in their cell, as each one's coverage shows, and unlike surfaces in their slab's thickness and in how fully they're ended."], "members": [{"member": "AlN(0001), with three F for every four top Al atoms", "note": "1.0 per nm²; Cl bonded to the surface's Al at 2.47 Å, with 1 Al–N and 4 Al–F bonds of the slab opened; its class is unchecked against measurements", "r²SCAN+rVV10": -1.76, "rev-vdW-DF2": -1.6, "RPBE-D3": -1.35, "HSE06-D3": -1.47, "ωB97M-V": -1.44}, {"member": "AlN(0001), with NH₂ on three in four of the top Al atoms and NH₃ on the rest", "note": "1.0 per nm²; Cl partly bonded to the surface's N at 2.51 Å, hydrogen-bonded; its class is unchecked against measurements", "r²SCAN+rVV10": -1.35, "rev-vdW-DF2": -1.37, "RPBE-D3": -1.37, "HSE06-D3": -1.19, "ωB97M-V": -0.97}, {"member": "AlN(0001), with OH on three in four of the top Al atoms and H₂O on the rest", "note": "1.0 per nm²; Cl partly bonded to the surface's O at 2.35 Å, hydrogen-bonded, with 1 O–H bond of the slab opened; counted from a metastable form of the clean slab; its class is unchecked against measurements", "r²SCAN+rVV10": -0.82, "rev-vdW-DF2": -0.9, "RPBE-D3": -0.73, "HSE06-D3": -0.7, "ωB97M-V": -0.44}], "agreement": {"margin": 0.05, "all methods": {"on_each_member's_sign": {"agree": 3, "disagree": 0}, "on_each_pair's_order": {"agree": 2, "disagree": 0, "too_close_to_tell": 1}}, "rev-vdW-DF2 against r²SCAN+rVV10": {"on_each_member's_sign": {"agree": 3, "disagree": 0}, "on_each_pair's_order": {"agree": 3, "disagree": 0}, "mean_difference": 0.02, "mean_absolute_difference_as_percent_of_the_mean_size": 6.6, "mean_absolute_difference_in_changes_between_members_as_percent_of_their_mean_size": 25.5}, "RPBE-D3 against r²SCAN+rVV10": {"on_each_member's_sign": {"agree": 3, "disagree": 0}, "on_each_pair's_order": {"agree": 2, "disagree": 0, "too_close_to_tell": 1}, "mean_difference": 0.16, "mean_absolute_difference_as_percent_of_the_mean_size": 13.2, "mean_absolute_difference_in_changes_between_members_as_percent_of_their_mean_size": 45.7}, "HSE06-D3 against r²SCAN+rVV10": {"on_each_member's_sign": {"agree": 3, "disagree": 0}, "on_each_pair's_order": {"agree": 3, "disagree": 0}, "mean_difference": 0.19, "mean_absolute_difference_as_percent_of_the_mean_size": 14.5, "mean_absolute_difference_in_changes_between_members_as_percent_of_their_mean_size": 18.1}, "ωB97M-V against r²SCAN+rVV10": {"on_each_member's_sign": {"agree": 3, "disagree": 0}, "on_each_pair's_order": {"agree": 3, "disagree": 0}, "mean_difference": 0.36, "mean_absolute_difference_as_percent_of_the_mean_size": 27.5, "mean_absolute_difference_in_changes_between_members_as_percent_of_their_mean_size": 6.4}}}]}